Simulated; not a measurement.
{"series": "Adsorption of the compounds MF3 on Si(100)-(2×1), with one H on each dimer atom", "what_changes": "the central atom M", "about": "These values are gathered from the members' own records, and the series may have further members that aren't given here. A pair of members is compared in the methods that have both. The methods disagree on it if two put it in opposite orders, each by more than any stated margin, and it's otherwise too close to tell if one is within that margin. Signs are counted likewise. A percentage is null where the mean size is within the margin. Agreement between methods doesn't show that they're right.", "quantities": [{"quantity": "adsorption energy, in eV", "methods_and_checks": ["Plane-wave PAW DFT, with one adsorbate in a periodic slab's cell. A learned potential proposed the poses, r²SCAN+rVV10 relaxed the best, and the other functionals took its lowest structure, which they relaxed again on metals and left as it was elsewhere, so another form may be lower in them. Each value is for the lowest structure found in which the adsorbate stays whole, counted from the clean slab and the free adsorbate, and is negative for binding. A member that reacted in every start, or in effect in its lowest structure, is missing. Reactions weren't searched for and no barrier was calculated, so a member with no remark on a lower product may be only metastable too. Members can also differ in their cell, as each one's coverage shows, and unlike surfaces in their slab's thickness and in how fully they're ended."], "members": [{"member": "BF3", "note": "0.8 per nm²; no bond to the surface; its class is unchecked against measurements", "r²SCAN+rVV10": -0.22, "rev-vdW-DF2": -0.17, "RPBE-D3": -0.13, "HSE06-D3": -0.19, "ωB97M-V": -0.23}, {"member": "NF3", "note": "0.8 per nm²; no bond to the surface; the search also met a lower product of a reaction, at -7.10 eV in r²SCAN+rVV10; its class is unchecked against measurements", "r²SCAN+rVV10": -0.17, "rev-vdW-DF2": -0.13, "RPBE-D3": -0.06, "HSE06-D3": -0.11, "ωB97M-V": -0.17}, {"member": "ClF3", "note": "0.8 per nm²; Cl partly bonded to the surface's H at 1.94 Å; the search also met a lower product of a reaction, at -11.08 eV in r²SCAN+rVV10; its class is unchecked against measurements", "r²SCAN+rVV10": -0.44, "rev-vdW-DF2": -0.5, "RPBE-D3": -0.37, "HSE06-D3": -0.24, "ωB97M-V": -0.09}], "agreement": {"margin": 0.05, "all methods": {"on_each_member's_sign": {"agree": 3, "disagree": 0}, "on_each_pair's_order": {"agree": 0, "disagree": 2, "too_close_to_tell": 1}}, "rev-vdW-DF2 against r²SCAN+rVV10": {"on_each_member's_sign": {"agree": 3, "disagree": 0}, "on_each_pair's_order": {"agree": 2, "disagree": 0, "too_close_to_tell": 1}, "mean_difference": 0.01, "mean_absolute_difference_as_percent_of_the_mean_size": 18.1, "mean_absolute_difference_in_changes_between_members_as_percent_of_their_mean_size": 40.7}, "RPBE-D3 against r²SCAN+rVV10": {"on_each_member's_sign": {"agree": 3, "disagree": 0}, "on_each_pair's_order": {"agree": 2, "disagree": 0, "too_close_to_tell": 1}, "mean_difference": 0.09, "mean_absolute_difference_as_percent_of_the_mean_size": 32.5, "mean_absolute_difference_in_changes_between_members_as_percent_of_their_mean_size": 14.8}, "HSE06-D3 against r²SCAN+rVV10": {"on_each_member's_sign": {"agree": 3, "disagree": 0}, "on_each_pair's_order": {"agree": 1, "disagree": 0, "too_close_to_tell": 2}, "mean_difference": 0.0967, "mean_absolute_difference_as_percent_of_the_mean_size": 34.9, "mean_absolute_difference_in_changes_between_members_as_percent_of_their_mean_size": 63.0}, "ωB97M-V against r²SCAN+rVV10": {"on_each_member's_sign": {"agree": 3, "disagree": 0}, "on_each_pair's_order": {"agree": 0, "disagree": 2, "too_close_to_tell": 1}, "mean_difference": 0.113, "mean_absolute_difference_as_percent_of_the_mean_size": 43.4, "mean_absolute_difference_in_changes_between_members_as_percent_of_their_mean_size": 133.3}}}]}